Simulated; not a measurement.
{"formula": "Sc4N2Se3", "space_group": "C2/m", "property": "lattice thermal conductivity", "of": {"temperature_K": 300}, "method": {"name": "the phonons' Boltzmann equation with three-phonon, four-phonon and isotope scattering, and wave-like tunnelling between branches, on forces from r²SCAN", "program": "The DFT code, phono3py 4.13 and FourPhonon 1.3, with our own scripts for the force constants", "known_error": "In our test of r²SCAN near 300 K on 44 crystals that are bonded in three dimensions, it lay typically 13% above single crystals' measured values and 50% above polycrystals', and one in ten was off by a factor of 2."}, "notes": ["The crystal is taken as perfectly ordered, and any mixing of its elements on one kind of site, as in a solid solution, would usually lower the conductivity, and greatly if their masses differ widely.", "The conductivity is a mean over directions, for the perfect lattice as it is at 0 K, whether or not that survives to this temperature.", "The force constants were fitted to the forces in 158 randomly displaced supercells, with Born charges found by perturbation theory with r²SCAN.", "The strongest bonds set the cubic forces' share, which says little of a loosely held atom.", "The carriers' medians are weighted by the heat that each mode carries, and that of the free path needn't be the product of the other two. These medians follow whichever modes still carry the heat, so more scattering can raise them.", "Branches are counted from the lowest at each wavevector.", "The phonons' mesh has 1,050 wavevectors, and a listed mode's share of the heat is that of all its equivalent wavevectors together. The modes nearest Γ also stand for the longer waves that the mesh misses, so their shares, and those of the lowest frequencies, depend on the mesh.", "Tunnelling between branches is in the conductivity, and is left out of the shares of the heat and of the medians.", "An element's sites are numbered in the order in which the structure lists them.", "Wavevectors q are in the reciprocal axes of the conventional cell.", "The remaining notes are on the crystal's structure and ground state.", "The gap in r²SCAN is typically 20 to 30% too narrow, by our tests."], "structure": {"cell": {"a": 12.526, "b": 3.687, "c": 9.537, "beta": 128.78}, "sites": [["Sc", "4i", 0.236, 0, 0.3588], ["Sc", "4i", 0.4454, 0, 0.1599], ["N", "4i", 0.3553, 0, 0.6334], ["Se", "2a", 0, 0, 0], ["Se", "4i", 0.1687, 0, 0.7712]], "relaxed_in": "r²SCAN", "starting_structure": "a guess, made by putting other elements into another crystal's structure, and relaxing or resizing it with learned potentials"}, "values": {"conductivity_W_per_m_K": 5.0, "conductivity_by_axis_W_per_m_K": {"a": 4.5, "b": 6.6, "c": 4.8}, "principal_conductivities_W_per_m_K": [3.5, 4.9, 6.6], "isotopically_pure_conductivity_W_per_m_K": 5.1, "conductivity_in_100_nm_grains_W_per_m_K": 3.7, "conductivity_by_axis_within_one_100_nm_grain_W_per_m_K": {"a": 3.0, "b": 5.2, "c": 3.2}, "frequency_below_which_heat_is_carried_in_100_nm_grains_cm-1": {"50%": 109, "90%": 274}, "percent_of_heat_by_the_lowest_three_branches_in_100_nm_grains": 41, "lattice_thermal_diffusivity_mm2_per_s": 2.7, "isochoric_heat_capacity_MJ_per_m3_K": 1.86, "heat_carriers": {"median_free_path_nm": 15, "median_speed_km_per_s": 2.8, "median_lifetime_ps": 6.4, "percent_of_heat_capacity_that_carries_half_the_heat": 2.2}, "frequency_below_which_heat_is_carried_cm-1": {"50%": 81, "90%": 238}, "percent_of_heat_by_frequency_cm-1": {"0 to 50": 33, "50 to 100": 24, "100 to 150": 24, "150 to 200": 7, "200 to 250": 3, "250 to 300": 3, "300 to 350": 1, "350 to 400": 1, "over 400": 4}, "percent_of_heat_by_branch": {"1": 15, "2": 24, "3": 16, "4": 5, "5": 7, "6": 5, "7 to 27": 28}, "modes_that_carry_the_most_heat": [{"branch": 2, "at": "q = (1/5, 1/15, −1/7)", "equivalent_wavevectors": 4, "frequency_cm-1": 29, "speed_km_per_s": 3.4, "lifetime_ps": 140, "percent_of_heat": 4.8}, {"branch": 1, "at": "q = (1/5, 0, −1/7)", "equivalent_wavevectors": 2, "frequency_cm-1": 17, "speed_km_per_s": 3.3, "lifetime_ps": 180, "percent_of_heat": 3.1}, {"branch": 3, "at": "q = (1/5, 0, −1/7)", "equivalent_wavevectors": 2, "frequency_cm-1": 35, "speed_km_per_s": 6.0, "lifetime_ps": 42, "percent_of_heat": 2.4}, {"branch": 2, "at": "q = (0, 0, 1/7)", "equivalent_wavevectors": 2, "frequency_cm-1": 23, "speed_km_per_s": 3.5, "lifetime_ps": 63, "percent_of_heat": 1.3}, {"branch": 1, "at": "q = (1/5, 1/15, −1/7)", "equivalent_wavevectors": 4, "frequency_cm-1": 27, "speed_km_per_s": 3.2, "lifetime_ps": 41, "percent_of_heat": 1.2}, {"branch": 2, "at": "q = (2/5, 1/15, −1/7)", "equivalent_wavevectors": 4, "frequency_cm-1": 43, "speed_km_per_s": 3.4, "lifetime_ps": 38, "percent_of_heat": 1.1}, {"branch": 3, "at": "q = (1/5, 0, 0)", "equivalent_wavevectors": 2, "frequency_cm-1": 34, "speed_km_per_s": 4.8, "lifetime_ps": 25, "percent_of_heat": 1.1}, {"branch": 2, "at": "q = (2/5, 1/15, 0)", "equivalent_wavevectors": 4, "frequency_cm-1": 49, "speed_km_per_s": 3.1, "lifetime_ps": 48, "percent_of_heat": 1.0}], "heat_capacity_weighted_anharmonic_linewidth_percent_of_frequency": 1.5, "cubic_forces_at_classical_thermal_displacements_percent_of_harmonic": 15, "four_phonon_percent_of_heat_carrying_phonons_scattering": 11, "tunnelling_percent_of_conductivity": 4}, "ground_state": {"method": "r²SCAN", "program": "dft", "energy_above_hull_meV_per_atom": 75, "magnetic_order": "none"}, "notes_on_the_results": {"notes": ["The direction of the lowest principal value lies 20° from the normal to b and c.", "The conductivity would be 16% higher without four-phonon scattering, and 1% lower in the relaxation-time approximation.", "Our own correction for the longest sound waves, which phono3py's mesh samples poorly, gives 10% of the conductivity.", "The grains' walls are taken to scatter every phonon. The conductivity in grains includes 0.18 W/(m K) of tunnelling, which was calculated again with the walls' scattering added to the modes' widths. The values by axis within one grain include tunnelling.", "Tunnelling isn't calculated again for the mean values without four-phonon scattering and with one isotope of each element, but is held at 0.18 W/(m K).", "By the fitted force constants, the lowest optical mode at Γ is 76 cm⁻¹, with 72% of its kinetic energy on Se (63% on Se2) and 24% on Sc (14% on Sc1 and 10% on Sc2); and the lowest mode of the waves that double the cell, at q = (0, 0, 1/2), is 49 cm⁻¹, moving the atoms mostly along a, with 71% of its kinetic energy on Se (39% on Se2 and 32% on Se1) and 26% on Sc (17% on Sc2). A mode can be low because its atoms are heavy, so these shares needn't show which atom is held most loosely.", "A separate calculation of its harmonic spectrum, by frozen waves, found no imaginary mode at its own wavevectors."]}, "run_times": {"this_property": ["Drawing of randomly displaced supercells: 1 s on 4 vCPUs (Intel Xeon).", "r²SCAN single point, 110 runs: from 7 s (36 atoms, 12 k-points) to 62 s (45 atoms, 15 k-points) on 16 vCPUs, summing to 24 min.", "r²SCAN single point, 52 runs: from 9 s (27 atoms, 2×2×2 k-mesh) to 31 s (36 atoms, 10 k-points) on 4 vCPUs (AMD EPYC), summing to 18 min.", "r²SCAN DFPT permittivity and Born charges with their ground state (9 atoms, 108 k-points, further k-points of its own for the field's response): 39 s on 16 vCPUs (AMD EPYC).", "phono3py and FourPhonon, phonon Boltzmann transport with three-phonon scattering and randomly sampled four-phonon processes, after a fit of force constants to given forces (9 atoms, 1,050 three-phonon q-points): 5.6 min on 16 vCPUs (Intel Xeon).", "Together these used 9.3 vCPU-hours."]}}